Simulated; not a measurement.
{"material": "F-43m InP(110) on I-42d AgGaSe₂(101)", "family": "junctions of semiconductors and insulators", "design": {"substrate": "AgGaSe2", "film": "InP", "fit": 1}, "method": "One abrupt interface between two stoichiometric slabs in vacuum, at 0 K, with the film strained to the substrate. Indices are on the axes of each space group's standard setting. Each crystal was relaxed beforehand in r²SCAN+rVV10 in VASP. The learned potential PET-MAD ranked its faces and endings, and with D3 chose the arrangement, and but for magnetic metals and some other magnets set the film's thinning and inner displacements and each slab's far face, which DFT holds as they are. r²SCAN+rVV10 in our DFT code (PAW, 480 eV, dipole correction) relaxed up to 6 Å on each side of the interface, and the same atoms of each slab alone, for up to three pairs of endings. The values are those of the pair with the highest work of separation less the cost of its two cuts, which is the potential's less what the bare slabs gain in DFT. Band edges are those of the unstrained bulk crystals in HSE06, plus any spin–orbit shift from r²SCAN in VASP, lined up by the atoms' potentials in each slab's middle, and followed to the interface along any field there.", "check_against_measurements": {"summary": "The valence offsets were compared with published measurements on 103 pairs, whatever face was measured, and the conduction offsets on 40, many of them derived from measured gaps. They were 0.91 and 0.93 eV off (root mean square). Half of the valence offsets were within 0.38 eV, but 19 missed by over 1 eV, and the worst by 3.9 eV. Sorted afterwards, those with a face that is said to be made neutral by a partly filled plane, or with a warning of a field, did no better than predicting no change, and those with a gap of over 6 eV were about 1.2 eV off. The work and the dipole are unchecked. About a fifth of the library was added after this comparison: most of its magnets, ordered alloys and semimetals, every crystal of over 24 atoms, and those with Pr, Nd or a noble gas.", "properties": {"valence offset": {"bar": "missed, with a mean error in a change of 0.92 eV, against a bar of 0.35 and 1.76 for predicting no change", "least_change_taken_as_resolved": "0.95 eV"}, "conduction offset": {"bar": "missed, with a mean error in a change of 0.70 eV, against a bar of 0.35 and 1.42 for predicting no change", "least_change_taken_as_resolved": "0.95 eV"}}}, "known_limit": "Our DFT code often warns that a k-mesh, which is shifted off Γ, lacks the crystal's symmetry. For 107 bulk crystals with that warning, the HSE06 gaps were within 0.1 eV of VASP's. Its effect on the slabs is untested.", "warnings": ["Nothing tests how far the two crystals would react in time, or whether this interface could be grown. Other faces, endings or oxygen contents can give very different values."], "substrate": {"formula": "AgGaSe2", "space_group": "I-42d", "lattice_lengths_A": [5.982, 5.982, 10.955], "face": "(101)", "cells_in_the_ending": 1, "outer_planes_before_relaxing": "Se, Ga at 0.5 Å, Se at 1.2 Å, Ga at 1.8 Å", "on_the_relaxed_bare_face": "each element's outermost atom lies at a depth of 0.0 Å for Se, 1.1 Å for Ga and 3.0 Å for Ag", "hse06_gap_eV": 1.39, "r2scan_rvv10_gap_without_spin_orbit_coupling_eV": 0.83, "spin_orbit_coupling_included": true, "bare_ionisation_energy_eV": 5.99, "bare_electron_affinity_eV": 4.6}, "film": {"formula": "InP", "space_group": "F-43m", "lattice_lengths_A": [5.886, 5.886, 5.886], "face": "(110)", "cells_in_the_ending": 1, "outer_planes_before_relaxing": "InP, InP at 2.1 Å", "on_the_relaxed_bare_face": "each element's outermost atom lies at a depth of 0.0 Å for P and 0.7 Å for In", "note": "The lattice lengths are the unstrained crystal's, and the bare levels the strained film's.", "hse06_gap_eV": 1.38, "r2scan_rvv10_gap_without_spin_orbit_coupling_eV": 1.06, "spin_orbit_coupling_included": true, "bare_ionisation_energy_eV": 5.64, "bare_electron_affinity_eV": 4.26}, "fit": "3 cells of InP(110) on 2 of AgGaSe₂(101), with [001] along [010], in 74.7 Å² and 146 atoms; the film is strained by +1.6% and +0.0% in the plane and −0.6% along its normal", "values": {"valence_offset_eV": 0.02, "conduction_offset_eV": 0.01, "work_of_separation_J_per_m2": 0.64, "shortest_distance_across_A": 2.3, "interface_dipole_eV": -0.33, "alignment": "between types I and II, as the two conduction edges are nearly level"}, "standard_errors": {"valence_offset_eV": 0.04, "conduction_offset_eV": 0.04, "interface_dipole_eV": 0.06, "shortest_distance_across_A": 0.05}, "definitions": {"valence_offset_eV": "The film's valence edge less the substrate's.", "conduction_offset_eV": "The film's conduction edge less the substrate's.", "work_of_separation_J_per_m2": "The energy to part the interface into two relaxed slabs, with the film still strained.", "shortest_distance_across_A": "The shortest distance between an atom of the substrate and one of the film.", "interface_dipole_eV": "How far joining raises the film's levels against the substrate's, from where a common vacuum level puts them.", "standard_errors": "Rough allowances for tied endings, a field in a slab, charge in r²SCAN's bands or a semimetal's gap on the k-mesh. They aren't statistical, and leave out the method's own error."}, "search": ["the learned potential PET-MAD, with D3's dispersion, relaxed 32 placings of 2 pairs of endings, and has a work of separation of 0.63 J/m² for this one", "AgGaSe₂ ends, before relaxing and in one cell of its face, in Se, Ga at 0.5 Å, Se at 1.2 Å, Ga at 1.8 Å", "InP ends, before relaxing and in one cell of its face, in InP, InP at 2.1 Å"], "other_endings": ["in the same DFT with AgGaSe₂ ending in Ag, Se at 0.7 Å, Ag at 1.3 Å, Se at 2.1 Å, which ranks 0.00 J/m² behind: valence offset −0.07 eV, conduction offset −0.07 eV, dipole −0.21 eV and work of separation 0.64 J/m², with a bare ionisation energy of 5.78 eV for AgGaSe₂ and P–Ag nearest across (its joined cell's furthest atom, of Ag, moved 1.68 Å; less sure, for a rearranged joined cell)", "another pair of endings ties with the first, in this ranking or in the potential's alone, so its values could have come first"], "bonding": "shortest distance across 2.30 Å (P–Se, the film's atom first); contacts within 1.17 times their covalent radii and 0.7 Å of both atoms' shortest: P–Se 1.3 per nm² at 2.30 Å, P–Ga 1.3 per nm² at 2.38 Å, In–Ga 1.3 per nm² at 2.65 Å, In–Se 2.7 per nm² at 2.67–2.80 Å", "structure": {"cell_A": [[5.982, 0.0, 0.0], [0.0, 12.482, 0.0], [0.0, 0.0, 61.44]], "symbols": "Ag Se Ag Se Ga Se Ga Se Ag Se Ag Se Ga Se Ga Se Ag Se Ag Se Ga Se Ga Se Ag Se Ag Se Ga Se Ga Se Ag Se Ag Se Ga Se Ga Se Ag Se Ag Se Ga Se Ga Se Ag Se Ag Se Ga Se Ga Se Ag Se Ag Se Ga Se Ga Se Ag Se Ag Se Ga Se Ga Se Ag Se Ag Se Ga Se Ga Se In P In P In P In P In P In P In P In P In P In P In P In P In P In P In P In P In P In P In P In P In P In P In P In P In P In P In P In P In P In P In P In P In P", "substrate_atoms": 80, "positions_from_the_learned_potential_A": [[2.8, 4.95, 7.4], [3.88, 0.16, 6.85], [5.67, 1.47, 8.18], [4.62, 3.88, 8.68], [0.08, 5.86, 9.01], [1.71, 1.49, 9.79], [3.0, 3.44, 10.43], [1.49, 5.26, 10.91], [5.98, 1.02, 11.73], [4.3, 2.93, 12.39], [5.98, 4.85, 13.05], [1.5, 0.62, 13.86], [2.99, 2.45, 14.36], [1.68, 4.37, 15.01], [5.98, 0.05, 15.67], [4.49, 1.88, 16.16], [5.98, 3.88, 16.98], [4.3, 5.8, 17.64], [2.99, 1.48, 18.3], [1.5, 3.49, 19.11], [2.99, 5.32, 19.61], [4.67, 0.99, 20.26], [5.98, 2.91, 20.92], [4.49, 4.74, 21.42], [2.99, 0.51, 22.23], [1.31, 2.43, 22.89], [2.99, 4.34, 23.55], [4.49, 0.11, 24.36], [5.98, 1.94, 24.86], [4.67, 3.86, 25.51], [5.98, 5.78, 26.17], [1.5, 1.37, 26.66], [2.93, 3.39, 27.41], [1.34, 5.33, 28.1], [0.14, 1.03, 28.95], [4.46, 3.03, 29.5], [5.86, 4.98, 29.98], [1.77, 0.46, 31.01], [3.09, 2.56, 31.39], [1.09, 3.9, 31.77], [5.79, 11.19, 7.4], [0.89, 6.4, 6.85], [2.68, 7.71, 8.18], [1.63, 10.12, 8.68], [3.07, 12.1, 9.01], [4.7, 7.73, 9.79], [0.01, 9.68, 10.43], [4.48, 11.5, 10.91], [2.99, 7.26, 11.73], [1.31, 9.18, 12.39], [2.99, 11.09, 13.05], [4.49, 6.86, 13.86], [5.98, 8.69, 14.36], [4.67, 10.61, 15.01], [2.99, 6.29, 15.67], [1.5, 8.12, 16.16], [2.99, 10.12, 16.98], [1.31, 12.04, 17.64], [5.98, 7.72, 18.3], [4.49, 9.73, 19.11], [5.98, 11.56, 19.61], [1.68, 7.23, 20.26], [2.99, 9.15, 20.92], [1.5, 10.98, 21.42], [5.98, 6.75, 22.23], [4.3, 8.67, 22.89], [5.98, 10.59, 23.55], [1.5, 6.35, 24.36], [2.99, 8.18, 24.86], [1.68, 10.1, 25.51], [2.99, 12.02, 26.17], [4.49, 7.61, 26.66], [5.9, 9.67, 27.42], [4.33, 11.66, 28.18], [2.83, 7.41, 28.7], [1.42, 9.4, 29.6], [3.04, 11.07, 30.12], [4.68, 6.93, 30.53], [0.29, 8.43, 31.58], [4.75, 10.59, 31.87], [2.45, 4.34, 53.93], [3.68, 6.42, 54.59], [5.03, 6.41, 52.4], [0.53, 4.33, 52.3], [2.05, 4.33, 50.22], [3.55, 6.41, 50.28], [5.02, 6.41, 48.19], [0.53, 4.33, 48.19], [2.03, 4.33, 46.12], [3.52, 6.41, 46.12], [5.02, 6.41, 44.05], [0.53, 4.33, 44.05], [2.03, 4.33, 41.98], [3.52, 6.41, 41.98], [5.02, 6.41, 39.92], [0.53, 4.33, 39.92], [2.05, 4.32, 37.89], [3.48, 6.42, 37.93], [4.94, 6.49, 35.87], [0.48, 4.41, 35.89], [2.23, 4.54, 34.09], [3.73, 6.46, 33.7], [2.45, 8.5, 53.93], [3.68, 10.58, 54.59], [5.03, 10.58, 52.4], [0.53, 8.49, 52.3], [2.05, 8.5, 50.22], [3.55, 10.57, 50.28], [5.02, 10.57, 48.19], [0.53, 8.49, 48.19], [2.03, 8.49, 46.12], [3.52, 10.57, 46.12], [5.02, 10.57, 44.05], [0.53, 8.49, 44.05], [2.03, 8.49, 41.98], [3.52, 10.57, 41.98], [5.02, 10.57, 39.92], [0.53, 8.49, 39.92], [2.04, 8.52, 37.88], [3.52, 10.6, 37.83], [5.02, 10.51, 35.76], [0.55, 8.49, 35.82], [1.91, 8.21, 33.66], [3.39, 10.43, 33.72], [2.45, 0.18, 53.93], [3.68, 2.25, 54.59], [5.03, 2.25, 52.4], [0.53, 0.17, 52.3], [2.05, 0.17, 50.22], [3.55, 2.25, 50.28], [5.02, 2.25, 48.19], [0.53, 0.17, 48.19], [2.03, 0.17, 46.12], [3.52, 2.25, 46.12], [5.02, 2.25, 44.05], [0.53, 0.17, 44.05], [2.03, 0.17, 41.98], [3.52, 2.25, 41.98], [5.02, 2.25, 39.92], [0.53, 0.17, 39.92], [2.02, 0.18, 37.82], [3.55, 2.24, 37.79], [5.12, 2.28, 35.73], [0.51, 0.13, 35.7], [2.16, 0.21, 33.76], [3.53, 2.32, 33.7]], "relaxed_positions_A": [[2.8, 4.95, 7.4], [3.88, 0.16, 6.85], [5.67, 1.47, 8.18], [4.62, 3.88, 8.68], [0.08, 5.86, 9.01], [1.71, 1.49, 9.79], [3.0, 3.44, 10.43], [1.49, 5.26, 10.91], [5.98, 1.02, 11.73], [4.3, 2.93, 12.39], [5.98, 4.85, 13.05], [1.5, 0.62, 13.86], [2.99, 2.45, 14.36], [1.68, 4.37, 15.01], [5.98, 0.05, 15.67], [4.49, 1.88, 16.16], [5.98, 3.88, 16.98], [4.3, 5.8, 17.64], [2.99, 1.48, 18.3], [1.5, 3.49, 19.11], [2.99, 5.32, 19.61], [4.67, 0.99, 20.26], [5.98, 2.91, 20.92], [4.49, 4.74, 21.42], [2.99, 0.51, 22.23], [1.31, 2.43, 22.89], [2.99, 4.34, 23.55], [4.49, 0.11, 24.36], [5.98, 1.94, 24.86], [4.67, 3.86, 25.51], [5.98, 5.78, 26.17], [1.5, 1.37, 26.66], [2.94, 3.38, 27.42], [1.35, 5.32, 28.1], [0.15, 1.03, 28.95], [4.47, 3.03, 29.51], [5.88, 4.98, 29.99], [1.78, 0.47, 31.01], [3.09, 2.56, 31.39], [1.08, 3.9, 31.78], [5.79, 11.19, 7.4], [0.89, 6.4, 6.85], [2.68, 7.71, 8.18], [1.63, 10.12, 8.68], [3.07, 12.1, 9.01], [4.7, 7.73, 9.79], [0.01, 9.68, 10.43], [4.48, 11.5, 10.91], [2.99, 7.26, 11.73], [1.31, 9.18, 12.39], [2.99, 11.09, 13.05], [4.49, 6.86, 13.86], [5.98, 8.69, 14.36], [4.67, 10.61, 15.01], [2.99, 6.29, 15.67], [1.5, 8.12, 16.16], [2.99, 10.12, 16.98], [1.31, 12.04, 17.64], [5.98, 7.72, 18.3], [4.49, 9.73, 19.11], [5.98, 11.56, 19.61], [1.68, 7.23, 20.26], [2.99, 9.15, 20.92], [1.5, 10.98, 21.42], [5.98, 6.75, 22.23], [4.3, 8.67, 22.89], [5.98, 10.59, 23.55], [1.5, 6.35, 24.36], [2.99, 8.18, 24.86], [1.68, 10.1, 25.51], [2.99, 12.02, 26.17], [4.49, 7.61, 26.66], [5.91, 9.66, 27.44], [4.34, 11.65, 28.17], [2.8, 7.41, 28.7], [1.43, 9.41, 29.62], [3.06, 11.07, 30.13], [4.71, 6.95, 30.49], [0.29, 8.42, 31.59], [4.76, 10.6, 31.89], [2.44, 4.35, 53.95], [3.67, 6.43, 54.6], [5.02, 6.43, 52.41], [0.52, 4.35, 52.32], [2.04, 4.35, 50.23], [3.54, 6.43, 50.29], [5.01, 6.42, 48.2], [0.52, 4.34, 48.2], [2.02, 4.34, 46.14], [3.51, 6.42, 46.13], [5.01, 6.42, 44.07], [0.52, 4.34, 44.07], [2.02, 4.34, 42.0], [3.51, 6.42, 42.0], [5.01, 6.42, 39.93], [0.52, 4.34, 39.93], [2.04, 4.33, 37.9], [3.48, 6.43, 37.93], [4.92, 6.51, 35.85], [0.47, 4.42, 35.9], [2.23, 4.54, 34.11], [3.74, 6.45, 33.65], [2.44, 8.51, 53.95], [3.67, 10.59, 54.6], [5.02, 10.59, 52.41], [0.52, 8.51, 52.32], [2.04, 8.51, 50.23], [3.54, 10.59, 50.29], [5.01, 10.58, 48.2], [0.52, 8.5, 48.2], [2.02, 8.5, 46.14], [3.51, 10.58, 46.13], [5.01, 10.58, 44.07], [0.52, 8.5, 44.07], [2.02, 8.5, 42.0], [3.51, 10.58, 42.0], [5.01, 10.58, 39.93], [0.52, 8.5, 39.93], [2.02, 8.52, 37.88], [3.52, 10.6, 37.84], [5.01, 10.52, 35.76], [0.55, 8.5, 35.82], [1.92, 8.2, 33.67], [3.38, 10.43, 33.72], [2.44, 0.19, 53.95], [3.67, 2.27, 54.6], [5.02, 2.27, 52.41], [0.52, 0.19, 52.32], [2.04, 0.19, 50.23], [3.54, 2.27, 50.29], [5.01, 2.26, 48.2], [0.52, 0.18, 48.2], [2.02, 0.18, 46.14], [3.51, 2.26, 46.13], [5.01, 2.26, 44.07], [0.52, 0.18, 44.07], [2.02, 0.18, 42.0], [3.51, 2.26, 42.0], [5.01, 2.26, 39.93], [0.52, 0.18, 39.93], [2.01, 0.19, 37.83], [3.54, 2.25, 37.8], [5.12, 2.29, 35.74], [0.51, 0.14, 35.7], [2.15, 0.21, 33.77], [3.53, 2.33, 33.71]], "largest_force_eV_per_A": 0.022}, "run_times": ["structure search with the learned potential PET-MAD and D3 (146 atoms): 267 s on 16 vCPUs (AMD EPYC).", "r²SCAN+rVV10 potentials and edges of a bulk crystal in our DFT code, 2 runs (2 to 8 atoms): 7 to 13 s each on 16 vCPUs (Intel Xeon).", "HSE06 band edges of a bulk crystal in our DFT code, 2 runs (2 to 8 atoms): 15 to 19 s each on 16 vCPUs (AMD EPYC, Intel Xeon).", "r²SCAN+rVV10 relaxation of a slab in our DFT code, 5 runs (66 to 146 atoms): 75 to 497 s each on 16 vCPUs (AMD EPYC, Intel Xeon).", "r²SCAN+rVV10 single point of a slab in our DFT code, 5 runs (66 to 146 atoms): 30 to 200 s each on 16 vCPUs (AMD EPYC, Intel Xeon)."]}